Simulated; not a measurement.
{"series": "Core-level shifts of the host's atoms around a guest on a site of Zr next to Al on a site of Zr in monoclinic ZrO₂", "what_changes": "the guest and the charge, and with them at times the shape or the kind of site", "about": "These values are gathered from the members' own records, and the series may have further members that aren't given here. A pair of members is compared in the methods that have both. The methods disagree on it if two put it in opposite orders, each by more than any stated margin, and it's otherwise too close to tell if one is within that margin. Signs are counted likewise. A percentage is null where the mean size is within the margin. Agreement between methods doesn't show that they're right.", "quantities": [{"quantity": "the O 1s shift of any O that is bonded to H, or else of the defect's own O, or else of the one whose bonds it changes most, or if our count of bonds finds none, of the one within 5.5 Å that has the largest initial-state shift, against its own site in the perfect crystal (or, if it's on none, the mean of the sites), in eV", "methods_and_checks": ["Each is a ΔSCF shift in VASP, with a whole core hole, on r²SCAN's structure in a cell of 144 sites, and is positive for a higher binding energy. A small v is a vacancy. This method missed its lab check: r²SCAN's shifts of hosts' atoms were a mean 56% off those measured for the same bonds at surfaces, at interfaces and in films, mostly too large at charged defects and too small at neutral ones, and its shifts of guests were 89% off. That of Si–H in silicon had the wrong sign, and no metal's line was checked."], "members": [{"member": "Al_Zr–Al_Zr(-2)", "note": "The O is on or near a site of its own, 1.9 Å from the nearest part of the defect, and has 1 Al at 1.92 Å and 2 Zr at 2.13 to 2.16 Å.", "r²SCAN": -0.88, "HSE06": -0.97, "PBEsol": -0.85}, {"member": "Al_Zr–Al_Zr(0)", "note": "The O is on or near a site of its own, 1.9 Å from the nearest part of the defect, and has 1 O at 1.48 Å, 1 Al at 1.87 Å and 1 Zr at 2.38 Å.", "r²SCAN": 2.05, "HSE06": 2.08, "PBEsol": 1.94}], "agreement": {"margin": 0.1, "all methods": {"on_each_member's_sign": {"agree": 2, "disagree": 0}, "on_each_pair's_order": {"agree": 1, "disagree": 0}}, "HSE06 against r²SCAN": {"on_each_member's_sign": {"agree": 2, "disagree": 0}, "on_each_pair's_order": {"agree": 1, "disagree": 0}, "mean_difference": -0.03, "mean_absolute_difference_as_percent_of_the_mean_size": 4.1, "mean_absolute_difference_in_changes_between_members_as_percent_of_their_mean_size": 4.1}, "PBEsol against r²SCAN": {"on_each_member's_sign": {"agree": 2, "disagree": 0}, "on_each_pair's_order": {"agree": 1, "disagree": 0}, "mean_difference": -0.04, "mean_absolute_difference_as_percent_of_the_mean_size": 4.8, "mean_absolute_difference_in_changes_between_members_as_percent_of_their_mean_size": 4.8}}}]}